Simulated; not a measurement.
{"material": "I-42d CuGaSe₂(110) on Fm-3m CeO₂(110)", "family": "junctions of semiconductors and insulators", "design": {"substrate": "CeO2", "film": "CuGaSe2", "fit": 1}, "method": "One abrupt interface between two stoichiometric slabs in vacuum, at 0 K, with the film strained to the substrate. Indices are on the axes of each space group's standard setting. Each crystal was relaxed beforehand in r²SCAN+rVV10 in VASP. The learned potential PET-MAD ranked its faces and endings, and with D3 chose the arrangement, and but for magnetic metals and some other magnets set the film's thinning and inner displacements and each slab's far face, which DFT holds as they are. r²SCAN+rVV10 in our DFT code (PAW, 480 eV, dipole correction) relaxed up to 6 Å on each side of the interface, and the same atoms of each slab alone, for up to three pairs of endings. The values are those of the pair with the highest work of separation less the cost of its two cuts, which is the potential's less what the bare slabs gain in DFT. Band edges are those of the unstrained bulk crystals in HSE06, plus any spin–orbit shift from r²SCAN in VASP, lined up by the atoms' potentials in each slab's middle, and followed to the interface along any field there.", "check_against_measurements": {"summary": "The valence offsets were compared with published measurements on 103 pairs, whatever face was measured, and the conduction offsets on 40, many of them derived from measured gaps. They were 0.91 and 0.93 eV off (root mean square). Half of the valence offsets were within 0.38 eV, but 19 missed by over 1 eV, and the worst by 3.9 eV. Sorted afterwards, those with a face that is said to be made neutral by a partly filled plane, or with a warning of a field, did no better than predicting no change, and those with a gap of over 6 eV were about 1.2 eV off. The work and the dipole are unchecked. About a fifth of the library was added after this comparison: most of its magnets, ordered alloys and semimetals, every crystal of over 24 atoms, and those with Pr, Nd or a noble gas.", "properties": {"valence offset": {"bar": "missed, with a mean error in a change of 0.92 eV, against a bar of 0.35 and 1.76 for predicting no change", "least_change_taken_as_resolved": "0.95 eV"}, "conduction offset": {"bar": "missed, with a mean error in a change of 0.70 eV, against a bar of 0.35 and 1.42 for predicting no change", "least_change_taken_as_resolved": "0.95 eV"}}}, "known_limit": "Our DFT code often warns that a k-mesh, which is shifted off Γ, lacks the crystal's symmetry. For 107 bulk crystals with that warning, the HSE06 gaps were within 0.1 eV of VASP's. Its effect on the slabs is untested.", "warnings": ["Nothing tests how far the two crystals would react in time, or whether this interface could be grown. Other faces, endings or oxygen contents can give very different values."], "substrate": {"formula": "CeO2", "space_group": "Fm-3m", "lattice_lengths_A": [5.422, 5.422, 5.422], "face": "(110)", "cells_in_the_ending": 1, "outer_planes_before_relaxing": "CeO₂, CeO₂ at 1.9 Å", "on_the_relaxed_bare_face": "each element's outermost atom lies at a depth of 0.0 Å for O and 0.1 Å for Ce", "hse06_gap_eV": 3.48, "r2scan_rvv10_gap_without_spin_orbit_coupling_eV": 2.23, "spin_orbit_coupling_included": true, "bare_ionisation_energy_eV": 6.12, "bare_electron_affinity_eV": 2.65}, "film": {"formula": "CuGaSe2", "space_group": "I-42d", "lattice_lengths_A": [5.594, 5.594, 11.04], "face": "(110)", "cells_in_the_ending": 1, "outer_planes_before_relaxing": "CuGaSe₂, CuGaSe₂ at 2.0 Å", "on_the_relaxed_bare_face": "each element's outermost atom lies at a depth of 0.0 Å for Se, 1.0 Å for Ga and 1.0 Å for Cu", "note": "The lattice lengths are the unstrained crystal's, and the bare levels the strained film's.", "hse06_gap_eV": 1.36, "r2scan_rvv10_gap_without_spin_orbit_coupling_eV": 0.59, "spin_orbit_coupling_included": true, "bare_ionisation_energy_eV": 5.59, "bare_electron_affinity_eV": 4.23}, "fit": "1 cell of CuGaSe₂(110) on 2 of CeO₂(110), with [1-1-1] along [1-1-2], in 41.6 Å² and 108 atoms; the film is strained by −1.8% and −3.1% in the plane and +1.9% along its normal", "values": {"valence_offset_eV": 2.22, "conduction_offset_eV": 0.1, "work_of_separation_J_per_m2": 1.26, "shortest_distance_across_A": 1.85, "interface_dipole_eV": 1.68, "alignment": "between types I and II, as the two conduction edges are nearly level"}, "standard_errors": {}, "definitions": {"valence_offset_eV": "The film's valence edge less the substrate's.", "conduction_offset_eV": "The film's conduction edge less the substrate's.", "work_of_separation_J_per_m2": "The energy to part the interface into two relaxed slabs, with the film still strained.", "shortest_distance_across_A": "The shortest distance between an atom of the substrate and one of the film.", "interface_dipole_eV": "How far joining raises the film's levels against the substrate's, from where a common vacuum level puts them."}, "search": ["the learned potential PET-MAD, with D3's dispersion, relaxed 32 placings, and has a work of separation of 1.43 J/m² for this one", "CeO₂ ends, before relaxing and in one cell of its face, in CeO₂, CeO₂ at 1.9 Å", "CuGaSe₂ ends, before relaxing and in one cell of its face, in CuGaSe₂, CuGaSe₂ at 2.0 Å"], "other_endings": [], "bonding": "shortest distance across 1.85 Å (Ga–O, the film's atom first); contacts within 1.17 times their covalent radii and 0.7 Å of both atoms' shortest: Ga–O 4.8 per nm² at 1.85–1.95 Å, Cu–O 2.4 per nm² at 1.94 Å, Se–Ce 4.8 per nm² at 3.04–3.11 Å", "structure": {"cell_A": [[3.834, 5.422, 0.0], [-3.834, 5.422, 0.0], [0.0, 0.0, 56.0]], "symbols": "Ce O O Ce O O Ce O O Ce O O Ce O O Ce O O Ce O O Ce O O Ce O O Ce O O Ce O O Ce O O Ce O O Ce O O Ce O O Ce O O Ce O O Ce O O Ce O O Ce O O Se Cu Ga Se Se Cu Ga Se Se Cu Ga Se Se Cu Ga Se Se Cu Ga Se Se Cu Ga Se Se Cu Ga Se Se Cu Ga Se Se Cu Ga Se Se Cu Ga Se Se Cu Ga Se Se Cu Ga Se", "substrate_atoms": 60, "positions_from_the_learned_potential_A": [[-1.92, 8.13, 7.19], [-0.01, 3.99, 7.07], [0.0, 6.84, 7.06], [0.0, 10.84, 8.83], [-1.91, 6.78, 8.94], [1.92, 4.06, 8.94], [-1.92, 8.13, 10.9], [-0.0, 4.06, 10.85], [0.0, 1.35, 10.85], [-0.0, 5.42, 12.76], [-1.92, 6.78, 12.76], [1.92, 4.07, 12.76], [-1.92, 8.13, 14.68], [-0.0, 9.49, 14.68], [0.0, 1.36, 14.68], [0.0, 0.0, 16.6], [-1.92, 6.78, 16.6], [1.92, 4.07, 16.6], [1.92, 2.71, 18.51], [0.0, 4.07, 18.51], [-0.0, 6.78, 18.51], [3.83, 5.42, 20.4], [-1.92, 6.78, 20.43], [1.92, 4.06, 20.41], [1.91, 2.73, 22.3], [0.06, 4.07, 22.32], [0.04, 1.34, 22.42], [0.02, 10.81, 24.21], [-1.93, 6.79, 24.58], [1.89, 4.05, 24.26], [1.92, 8.13, 7.19], [-0.01, 9.41, 7.07], [0.0, 1.42, 7.06], [0.0, 5.42, 8.83], [1.92, 6.78, 8.94], [-1.92, 4.06, 8.94], [-1.92, 2.71, 10.9], [-0.0, 9.48, 10.85], [0.0, 6.78, 10.85], [3.83, 5.42, 12.76], [1.92, 6.78, 12.76], [-1.92, 4.07, 12.76], [1.92, 8.13, 14.68], [-0.0, 4.07, 14.68], [-0.0, 6.78, 14.68], [0.0, 5.42, 16.6], [1.92, 6.78, 16.6], [-1.92, 4.07, 16.6], [1.92, 8.13, 18.51], [-0.0, 9.49, 18.51], [-0.0, 1.36, 18.51], [0.0, 5.42, 20.39], [1.92, 6.77, 20.47], [-1.92, 4.07, 20.46], [-1.91, 2.73, 22.39], [-0.06, 9.48, 22.34], [-0.04, 6.76, 22.42], [-0.02, 5.41, 24.19], [1.93, 6.71, 24.39], [-1.9, 4.23, 24.02], [1.86, 6.28, 48.56], [-0.13, 5.16, 47.91], [0.08, 10.66, 47.96], [-1.92, 6.18, 48.94], [0.01, 3.36, 46.46], [-2.0, 7.14, 46.75], [1.81, 7.51, 46.51], [-0.19, 8.82, 46.48], [-1.98, 6.12, 44.53], [-0.07, 10.14, 44.49], [-0.03, 4.72, 44.48], [1.88, 6.16, 44.48], [-0.04, 8.84, 42.49], [1.86, 7.41, 42.48], [-1.97, 7.44, 42.48], [-0.08, 3.41, 42.47], [1.84, 6.12, 40.47], [-0.06, 4.7, 40.47], [-0.06, 10.15, 40.46], [-1.95, 6.13, 40.45], [-0.04, 3.42, 38.46], [-1.98, 7.41, 38.45], [1.86, 7.44, 38.45], [-0.08, 8.83, 38.44], [-2.0, 6.12, 36.44], [-0.06, 10.12, 36.44], [-0.06, 4.73, 36.43], [1.88, 6.13, 36.42], [-0.04, 8.84, 34.43], [1.86, 7.41, 34.41], [-1.97, 7.44, 34.42], [-0.08, 3.41, 34.41], [1.84, 6.12, 32.41], [-0.06, 4.7, 32.4], [-0.06, 10.15, 32.4], [-1.95, 6.13, 32.39], [-0.01, 3.38, 30.45], [-2.01, 7.28, 30.28], [1.87, 7.44, 30.35], [-0.12, 8.78, 30.43], [-1.93, 6.26, 28.19], [0.1, 10.23, 28.58], [-0.13, 4.81, 28.5], [1.92, 6.07, 28.35], [0.16, 8.91, 26.6], [1.81, 7.24, 26.24], [1.95, 2.8, 25.74], [-0.18, 3.38, 26.57]], "relaxed_positions_A": [[-1.92, 8.13, 7.19], [-0.01, 3.99, 7.07], [0.0, 6.84, 7.06], [0.0, 10.84, 8.83], [-1.91, 6.78, 8.94], [1.92, 4.06, 8.94], [-1.92, 8.13, 10.9], [-0.0, 4.06, 10.85], [0.0, 1.35, 10.85], [0.0, 5.42, 12.76], [-1.92, 6.78, 12.76], [1.92, 4.07, 12.76], [-1.92, 8.13, 14.68], [0.0, 9.49, 14.68], [0.0, 1.36, 14.68], [0.0, 0.0, 16.6], [-1.92, 6.78, 16.6], [1.92, 4.07, 16.6], [1.92, 2.71, 18.51], [0.0, 4.07, 18.51], [0.0, 6.78, 18.51], [3.83, 5.41, 20.41], [-1.92, 6.78, 20.44], [1.92, 4.06, 20.41], [1.91, 2.72, 22.31], [0.06, 4.06, 22.32], [0.03, 1.34, 22.42], [0.01, 10.8, 24.2], [-1.93, 6.79, 24.58], [1.9, 4.05, 24.26], [1.92, 8.13, 7.19], [-0.01, 9.41, 7.07], [0.0, 1.42, 7.06], [0.0, 5.42, 8.83], [1.92, 6.78, 8.94], [-1.92, 4.06, 8.94], [-1.92, 2.71, 10.9], [-0.0, 9.48, 10.85], [0.0, 6.78, 10.85], [3.83, 5.42, 12.76], [1.92, 6.78, 12.76], [-1.92, 4.07, 12.76], [1.92, 8.13, 14.68], [0.0, 4.07, 14.68], [0.0, 6.78, 14.68], [0.0, 5.42, 16.6], [1.92, 6.78, 16.6], [-1.92, 4.07, 16.6], [1.92, 8.13, 18.51], [0.0, 9.49, 18.51], [0.0, 1.36, 18.51], [0.0, 5.42, 20.41], [1.92, 6.77, 20.47], [-1.92, 4.06, 20.46], [-1.92, 2.72, 22.39], [-0.06, 9.48, 22.34], [-0.03, 6.76, 22.42], [-0.01, 5.4, 24.18], [1.91, 6.71, 24.4], [-1.9, 4.24, 24.01], [1.89, 6.3, 48.61], [-0.1, 5.19, 47.96], [0.1, 10.69, 48.01], [-1.89, 6.21, 48.99], [0.03, 3.38, 46.51], [-1.98, 7.17, 46.8], [1.83, 7.54, 46.56], [-0.16, 8.84, 46.53], [-1.95, 6.15, 44.58], [-0.04, 10.16, 44.54], [-0.01, 4.75, 44.53], [1.9, 6.18, 44.53], [-0.01, 8.86, 42.54], [1.88, 7.44, 42.53], [-1.95, 7.46, 42.53], [-0.06, 3.43, 42.52], [1.86, 6.15, 40.52], [-0.04, 4.73, 40.52], [-0.03, 10.17, 40.51], [-1.93, 6.15, 40.5], [-0.01, 3.44, 38.51], [-1.95, 7.44, 38.5], [1.89, 7.46, 38.5], [-0.06, 8.86, 38.49], [-1.97, 6.15, 36.49], [-0.04, 10.15, 36.49], [-0.03, 4.75, 36.48], [1.9, 6.15, 36.47], [-0.01, 8.86, 34.48], [1.88, 7.44, 34.46], [-1.95, 7.46, 34.47], [-0.06, 3.43, 34.46], [1.86, 6.15, 32.46], [-0.04, 4.73, 32.45], [-0.03, 10.17, 32.45], [-1.93, 6.15, 32.44], [0.0, 3.41, 30.5], [-1.95, 7.36, 30.35], [1.89, 7.45, 30.4], [-0.07, 8.83, 30.46], [-1.94, 6.28, 28.27], [0.09, 10.24, 28.58], [-0.13, 4.82, 28.55], [1.92, 6.1, 28.39], [0.17, 8.94, 26.6], [1.84, 7.25, 26.26], [1.96, 2.8, 25.76], [-0.17, 3.42, 26.58]], "largest_force_eV_per_A": 0.033}, "run_times": ["structure search with the learned potential PET-MAD and D3 (108 atoms): 259 s on 16 vCPUs (AMD EPYC).", "r²SCAN+rVV10 potentials and edges of a bulk crystal in our DFT code (3 atoms): 14 s on 16 vCPUs (AMD EPYC).", "HSE06 band edges of a bulk crystal in our DFT code (3 atoms): 74 s on 16 vCPUs (AMD EPYC).", "r²SCAN+rVV10 potentials and edges of a bulk crystal in our DFT code (8 atoms): 7 s on 16 vCPUs (AMD EPYC).", "HSE06 band edges of a bulk crystal in our DFT code (8 atoms): 14 s on 16 vCPUs (AMD EPYC).", "r²SCAN+rVV10 relaxation of a slab in our DFT code, 2 runs (60 to 108 atoms): 355 to 8,197 s each on 16 vCPUs (AMD EPYC).", "r²SCAN+rVV10 single point of a slab in our DFT code, 2 runs (60 to 108 atoms): 222 to 3,391 s each on 16 vCPUs (AMD EPYC).", "r²SCAN+rVV10 relaxation of a slab in our DFT code (48 atoms): 70 s on 16 vCPUs (AMD EPYC).", "r²SCAN+rVV10 single point of a slab in our DFT code (48 atoms): 47 s on 16 vCPUs (AMD EPYC)."]}